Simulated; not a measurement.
{"material": "P4₂/mnm MnO₂(101) on R-3 MnTiO₃(0001)", "family": "junctions of semiconductors and insulators", "design": {"substrate": "MnTiO3", "film": "MnO2", "fit": 1}, "method": "One abrupt interface between two stoichiometric slabs in vacuum, at 0 K, with the film strained to the substrate. Indices are on the axes of each space group's standard setting. Each crystal was relaxed beforehand in r²SCAN+rVV10 in VASP. The learned potential PET-MAD ranked its faces and endings, and with D3 chose the arrangement, and but for magnetic metals and some other magnets set the film's thinning and inner displacements and each slab's far face, which DFT holds as they are. r²SCAN+rVV10 in our DFT code (PAW, 480 eV, dipole correction) relaxed up to 6 Å on each side of the interface, and the same atoms of each slab alone, for up to three pairs of endings. The values are those of the pair with the highest work of separation less the cost of its two cuts, which is the potential's less what the bare slabs gain in DFT. Band edges are those of the unstrained bulk crystals in HSE06, plus any spin–orbit shift from r²SCAN in VASP, lined up by the atoms' potentials in each slab's middle, and followed to the interface along any field there.", "check_against_measurements": {"summary": "The valence offsets were compared with published measurements on 103 pairs, whatever face was measured, and the conduction offsets on 40, many of them derived from measured gaps. They were 0.91 and 0.93 eV off (root mean square). Half of the valence offsets were within 0.38 eV, but 19 missed by over 1 eV, and the worst by 3.9 eV. Sorted afterwards, those with a face that is said to be made neutral by a partly filled plane, or with a warning of a field, did no better than predicting no change, and those with a gap of over 6 eV were about 1.2 eV off. The work and the dipole are unchecked. About a fifth of the library was added after this comparison: most of its magnets, ordered alloys and semimetals, every crystal of over 24 atoms, and those with Pr, Nd or a noble gas.", "properties": {"valence offset": {"bar": "missed, with a mean error in a change of 0.92 eV, against a bar of 0.35 and 1.76 for predicting no change", "least_change_taken_as_resolved": "0.95 eV"}, "conduction offset": {"bar": "missed, with a mean error in a change of 0.70 eV, against a bar of 0.35 and 1.42 for predicting no change", "least_change_taken_as_resolved": "0.95 eV"}}}, "known_limit": "Our DFT code often warns that a k-mesh, which is shifted off Γ, lacks the crystal's symmetry. For 107 bulk crystals with that warning, the HSE06 gaps were within 0.1 eV of VASP's. Its effect on the slabs is untested.", "warnings": ["HSE06 can miss a magnet's gap by over 1 eV. It makes those of iron(III)'s and chromium(III)'s oxides too wide, and those of manganese(II)'s compounds too narrow.", "Only one relative direction of the two magnets' spins was tried.", "Nothing tests how far the two crystals would react in time, or whether this interface could be grown. Other faces, endings or oxygen contents can give very different values."], "caution": "Some of these results are doubtful; see the notes after them.", "substrate": {"formula": "MnTiO3", "space_group": "R-3", "lattice_lengths_A": [5.113, 5.113, 14.144], "face": "(0001)", "cells_in_the_ending": 1, "outer_planes_before_relaxing": "Mn, O₃ at 0.9 Å, Ti at 1.7 Å, Ti at 2.3 Å", "on_the_relaxed_bare_face": "each element's outermost atom lies at a depth of 0.0 Å for Mn, 0.4 Å for O and 1.2 Å for Ti", "space_group_note": "The group is that without the spins. The cell was relaxed in a magnetic order of lower symmetry.", "hse06_gap_eV": 3.36, "r2scan_rvv10_gap_without_spin_orbit_coupling_eV": 1.86, "spin_orbit_coupling_included": false, "bare_ionisation_energy_eV": 5.29, "bare_electron_affinity_eV": 1.94}, "film": {"formula": "MnO2", "space_group": "P4_2/mnm", "lattice_lengths_A": [4.381, 4.381, 2.862], "face": "(101)", "cells_in_the_ending": 1, "outer_planes_before_relaxing": "O₂, Mn₂ at 0.7 Å, O₂ at 1.5 Å, O₂ at 2.4 Å", "on_the_relaxed_bare_face": "each element's outermost atom lies at a depth of 0.0 Å for O and 0.7 Å for Mn", "space_group_note": "The group is that without the spins. The cell was relaxed in a magnetic order of lower symmetry.", "note": "The lattice lengths are the unstrained crystal's, and the bare levels the strained film's.", "hse06_gap_eV": 1.77, "r2scan_rvv10_gap_without_spin_orbit_coupling_eV": 0.38, "spin_orbit_coupling_included": false, "bare_ionisation_energy_eV": 7.87, "bare_electron_affinity_eV": 6.09}, "fit": "2 cells of MnO₂(101) on 2 of MnTiO₃(0001), with [10-1] along [1-210], in 45.3 Å² and 188 atoms; the film is strained by +1.1% and −2.3% in the plane and +0.4% along its normal", "values": {"valence_offset_eV": -0.53, "conduction_offset_eV": -2.11, "work_of_separation_J_per_m2": 1.52, "shortest_distance_across_A": 1.88, "interface_dipole_eV": 2.04, "alignment": "staggered (type II), with the lower conduction edge in MnO₂ and the higher valence edge in MnTiO₃"}, "standard_errors": {}, "definitions": {"valence_offset_eV": "The film's valence edge less the substrate's.", "conduction_offset_eV": "The film's conduction edge less the substrate's.", "work_of_separation_J_per_m2": "The energy to part the interface into two relaxed slabs, with the film still strained.", "shortest_distance_across_A": "The shortest distance between an atom of the substrate and one of the film.", "interface_dipole_eV": "How far joining raises the film's levels against the substrate's, from where a common vacuum level puts them."}, "search": ["the learned potential PET-MAD, with D3's dispersion, relaxed 32 placings, and has a work of separation of 1.11 J/m² for this one", "MnTiO₃ ends, before relaxing and in one cell of its face, in Mn, O₃ at 0.9 Å, Ti at 1.7 Å, Ti at 2.3 Å", "MnO₂ ends, before relaxing and in one cell of its face, in O₂, Mn₂ at 0.7 Å, O₂ at 1.5 Å, O₂ at 2.4 Å", "the potential has no spin, and was given Mg in place of Mn and Ge in place of Mn"], "other_endings": [], "bonding": "shortest distance across 1.88 Å (O–Mn, the film's atom first); contacts within 1.17 times their covalent radii and 0.7 Å of both atoms' shortest: O–Mn 8.8 per nm² at 1.88–2.24 Å", "magnetism": ["bulk MnTiO₃ is antiferromagnetic, with 4.4 µB on Mn, which came lowest from 8 collinear starts in VASP's r²SCAN before it was relaxed, though another nearly ties with it; longer and non-collinear orders weren't tried, and the real crystal's may differ", "in our DFT code's spheres, which differ from VASP's, its magnetic atoms nearest the interface have 3.2 to 3.7 µB on Mn, against 3.8 µB on Mn at the bare face; inside the slab they have 4.0 µB on Mn", "MnTiO₃'s cells are counted as magnetic ones, and its slab's moments needn't cancel", "bulk MnO₂ is antiferromagnetic, with 2.7 µB on Mn, which came lowest from 7 collinear starts in VASP's r²SCAN before it was relaxed, by 5 meV for each magnetic atom; longer and non-collinear orders weren't tried, and the real crystal's may differ", "in our DFT code's spheres, which differ from VASP's, its magnetic atoms nearest the interface have 2.2 to 3.1 µB on Mn, against 2.2 µB on Mn at the bare face; inside the slab they have 2.4 µB on Mn", "MnO₂'s cells are counted as magnetic ones, and its slab's moments needn't cancel", "with spins started as in the bulk, the joined cell has 0.0 µB, and its parts 0.0"], "moments_of_the_structures_atoms_bohr_magnetons": [3.74, 0.04, 0.04, 0.04, 0.05, 0.01, 0.01, 0.01, 0.01, -3.94, 4.02, 0.0, 0.0, 0.0, -0.03, 0.01, -0.0, -0.0, -0.0, -4.03, 4.03, 0.0, 0.0, 0.0, -0.01, 0.01, 0.0, 0.0, -0.01, -3.87, 4.0, 0.01, -0.01, 0.01, -0.01, -0.04, -0.02, -0.03, -0.0, -3.66, 3.74, 0.04, 0.04, 0.04, 0.05, 0.01, 0.01, 0.01, 0.01, -3.94, 4.02, 0.0, 0.0, 0.0, -0.03, 0.01, -0.0, -0.0, -0.0, -4.03, 4.04, 0.0, 0.0, 0.0, -0.01, 0.01, 0.0, 0.01, -0.01, -3.92, 3.99, 0.0, -0.01, 0.01, -0.02, -0.03, -0.06, -0.03, -0.0, -3.17, -0.02, 0.02, 2.24, -2.24, -0.08, 0.08, -0.01, 0.01, 2.38, -2.38, -0.04, 0.04, -0.06, 0.06, 2.37, -2.38, -0.05, 0.05, -0.05, 0.05, 2.37, -2.38, -0.05, 0.05, -0.05, 0.05, 2.36, -2.38, -0.05, 0.05, -0.05, 0.05, 2.36, -2.38, -0.05, 0.05, -0.05, 0.05, 2.35, -2.39, -0.05, 0.05, -0.06, 0.04, 2.3, -2.39, -0.05, 0.04, -0.01, 0.04, 2.15, -2.69, 0.01, 0.04, -0.02, 0.02, 2.24, -2.24, -0.08, 0.08, -0.01, 0.01, 2.38, -2.38, -0.04, 0.04, -0.06, 0.06, 2.37, -2.38, -0.05, 0.05, -0.05, 0.05, 2.37, -2.38, -0.05, 0.05, -0.05, 0.05, 2.36, -2.38, -0.05, 0.05, -0.05, 0.05, 2.36, -2.38, -0.05, 0.05, -0.05, 0.05, 2.35, -2.4, -0.05, 0.05, -0.03, 0.04, 2.27, -2.35, -0.09, 0.04, -0.01, 0.06, 2.23, -3.14, -0.01, 0.07], "structure": {"cell_A": [[5.113, 0.0, 0.0], [0.0, 8.856, 0.0], [0.0, 0.0, 53.76]], "symbols": "Mn O O O Ti Ti O O O Mn Mn O O O Ti Ti O O O Mn Mn O O O Ti Ti O O O Mn Mn O O O Ti Ti O O O Mn Mn O O O Ti Ti O O O Mn Mn O O O Ti Ti O O O Mn Mn O O O Ti Ti O O O Mn Mn O O O Ti Ti O O O Mn O O Mn Mn O O O O Mn Mn O O O O Mn Mn O O O O Mn Mn O O O O Mn Mn O O O O Mn Mn O O O O Mn Mn O O O O Mn Mn O O O O Mn Mn O O O O Mn Mn O O O O Mn Mn O O O O Mn Mn O O O O Mn Mn O O O O Mn Mn O O O O Mn Mn O O O O Mn Mn O O O O Mn Mn O O O O Mn Mn O O", "substrate_atoms": 80, "positions_from_the_learned_potential_A": [[2.55, 4.43, 7.0], [1.65, 2.77, 7.28], [4.13, 1.61, 7.27], [1.88, 0.04, 7.27], [5.11, 2.95, 8.07], [2.55, 1.48, 8.59], [0.86, 1.61, 9.44], [3.52, 2.87, 9.44], [0.73, 4.37, 9.44], [2.56, 4.43, 10.38], [5.11, 2.95, 10.95], [4.24, 1.29, 11.85], [1.56, 0.11, 11.85], [1.88, 3.02, 11.85], [2.56, 1.48, 12.68], [2.56, 4.43, 13.23], [3.43, 0.18, 14.06], [1.0, 1.36, 14.06], [3.24, 2.88, 14.06], [5.11, 2.95, 14.96], [2.56, 1.48, 15.66], [4.24, 4.24, 16.56], [1.56, 3.07, 16.56], [4.43, 1.55, 16.56], [2.56, 4.43, 17.39], [5.11, 2.95, 17.94], [3.43, 3.14, 18.77], [1.0, 4.31, 18.77], [0.68, 1.41, 18.77], [2.56, 1.48, 19.72], [2.55, 4.42, 20.31], [1.67, 2.77, 21.17], [4.12, 1.6, 21.17], [1.85, 0.06, 21.16], [0.0, 2.96, 22.07], [2.55, 1.49, 22.57], [0.89, 1.61, 23.38], [3.5, 2.86, 23.39], [0.75, 4.39, 23.26], [0.02, 8.79, 23.89], [5.11, 8.86, 7.0], [4.21, 7.2, 7.28], [1.57, 6.04, 7.27], [4.44, 4.47, 7.27], [2.55, 7.38, 8.07], [5.11, 5.9, 8.59], [3.42, 6.04, 9.44], [0.97, 7.3, 9.44], [3.28, 8.8, 9.44], [5.11, 0.0, 10.38], [2.56, 7.38, 10.95], [1.68, 5.72, 11.85], [4.11, 4.54, 11.85], [4.43, 7.45, 11.85], [5.11, 5.9, 12.68], [5.11, 8.86, 13.23], [0.88, 4.61, 14.06], [3.56, 5.79, 14.06], [0.68, 7.31, 14.06], [2.56, 7.38, 14.96], [5.11, 5.9, 15.66], [1.68, 8.67, 16.56], [4.11, 7.49, 16.56], [1.88, 5.97, 16.56], [5.11, 8.86, 17.39], [2.56, 7.38, 17.94], [0.88, 7.56, 18.77], [3.56, 8.74, 18.77], [3.24, 5.83, 18.77], [0.0, 5.91, 19.69], [5.11, 0.02, 20.31], [4.26, 7.21, 21.13], [1.59, 6.02, 21.13], [4.41, 4.48, 21.15], [2.58, 7.4, 22.03], [0.03, 5.9, 22.5], [3.51, 6.1, 23.34], [1.02, 7.23, 23.35], [3.31, 8.81, 23.26], [2.58, 4.51, 23.89], [2.32, 1.9, 46.76], [4.87, 2.58, 46.76], [1.22, 7.54, 45.93], [3.78, 1.38, 45.93], [0.1, 0.33, 45.3], [2.65, 8.59, 45.3], [3.79, 1.98, 44.21], [1.23, 2.51, 44.21], [2.74, 7.82, 43.56], [0.18, 1.1, 43.55], [1.68, 0.31, 42.82], [4.23, 8.61, 42.82], [0.22, 1.95, 41.85], [2.78, 2.54, 41.85], [4.28, 7.78, 41.13], [1.72, 1.14, 41.13], [3.22, 0.31, 40.41], [0.66, 8.61, 40.41], [1.76, 1.97, 39.44], [4.32, 2.53, 39.44], [0.7, 7.78, 38.72], [3.25, 1.14, 38.72], [4.75, 0.31, 38.0], [2.19, 8.61, 38.01], [3.29, 1.97, 37.04], [0.74, 2.53, 37.03], [2.23, 7.78, 36.32], [4.78, 1.14, 36.32], [1.17, 0.31, 35.6], [3.72, 8.61, 35.6], [4.82, 1.97, 34.63], [2.27, 2.53, 34.63], [3.76, 7.78, 33.91], [1.2, 1.14, 33.91], [2.7, 0.31, 33.19], [0.13, 8.61, 33.19], [1.23, 1.97, 32.22], [3.8, 2.53, 32.22], [0.17, 7.78, 31.5], [2.73, 1.14, 31.5], [4.23, 0.32, 30.76], [1.68, 8.6, 30.76], [2.77, 1.97, 29.79], [0.22, 2.52, 29.79], [1.73, 7.74, 29.08], [4.28, 1.16, 29.1], [0.67, 0.29, 28.41], [3.22, 8.62, 28.39], [4.37, 1.96, 27.33], [1.81, 2.53, 27.33], [3.3, 7.97, 26.68], [0.81, 0.99, 26.75], [2.2, 0.34, 25.89], [4.77, 8.65, 25.88], [2.32, 6.33, 46.76], [4.87, 7.01, 46.76], [1.22, 3.11, 45.93], [3.78, 5.8, 45.93], [0.1, 4.76, 45.3], [2.65, 4.16, 45.3], [3.79, 6.41, 44.21], [1.23, 6.93, 44.21], [2.74, 3.39, 43.56], [0.18, 5.53, 43.55], [1.68, 4.73, 42.82], [4.23, 4.19, 42.82], [0.22, 6.38, 41.85], [2.78, 6.97, 41.85], [4.28, 3.35, 41.13], [1.72, 5.57, 41.13], [3.22, 4.73, 40.41], [0.66, 4.18, 40.41], [1.76, 6.4, 39.44], [4.32, 6.95, 39.44], [0.7, 3.35, 38.72], [3.25, 5.57, 38.72], [4.75, 4.73, 38.0], [2.19, 4.18, 38.01], [3.29, 6.4, 37.04], [0.74, 6.95, 37.03], [2.23, 3.35, 36.32], [4.78, 5.57, 36.32], [1.17, 4.73, 35.6], [3.72, 4.18, 35.6], [4.82, 6.4, 34.63], [2.27, 6.95, 34.63], [3.76, 3.35, 33.91], [1.2, 5.57, 33.91], [2.7, 4.73, 33.19], [0.13, 4.18, 33.19], [1.23, 6.4, 32.22], [3.8, 6.95, 32.22], [0.17, 3.35, 31.5], [2.73, 5.57, 31.5], [4.23, 4.75, 30.76], [1.67, 4.18, 30.77], [2.77, 6.4, 29.79], [0.22, 6.95, 29.78], [1.72, 3.33, 29.1], [4.28, 5.61, 29.08], [0.67, 4.73, 28.39], [3.22, 4.2, 28.41], [4.35, 6.41, 27.29], [1.8, 6.93, 27.29], [3.37, 3.5, 26.75], [0.75, 5.37, 26.69], [2.22, 4.7, 25.88], [4.76, 4.16, 25.89]], "relaxed_positions_A": [[2.55, 4.43, 7.0], [1.65, 2.77, 7.28], [4.13, 1.61, 7.27], [1.88, 0.04, 7.27], [5.11, 2.95, 8.07], [2.55, 1.48, 8.59], [0.86, 1.61, 9.44], [3.52, 2.87, 9.44], [0.73, 4.37, 9.44], [2.56, 4.43, 10.38], [5.11, 2.95, 10.95], [4.24, 1.29, 11.85], [1.56, 0.11, 11.85], [1.88, 3.02, 11.85], [2.56, 1.48, 12.68], [2.56, 4.43, 13.23], [3.43, 0.18, 14.06], [1.0, 1.36, 14.06], [3.24, 2.88, 14.06], [5.11, 2.95, 14.96], [2.56, 1.48, 15.66], [4.24, 4.24, 16.56], [1.56, 3.07, 16.56], [4.43, 1.55, 16.56], [2.56, 4.43, 17.39], [5.11, 2.95, 17.94], [3.43, 3.14, 18.77], [1.0, 4.31, 18.77], [0.68, 1.41, 18.77], [2.62, 1.45, 19.7], [2.71, 4.43, 20.43], [1.84, 2.71, 21.17], [4.32, 1.63, 21.23], [2.08, 0.06, 21.25], [0.2, 2.93, 22.16], [2.76, 1.47, 22.61], [1.07, 1.59, 23.39], [3.67, 2.94, 23.36], [1.18, 4.4, 23.32], [0.27, 8.84, 24.26], [5.11, 8.86, 7.0], [4.21, 7.2, 7.28], [1.57, 6.04, 7.27], [4.44, 4.47, 7.27], [2.55, 7.38, 8.07], [5.11, 5.9, 8.59], [3.42, 6.04, 9.44], [0.97, 7.3, 9.44], [3.28, 8.8, 9.44], [5.11, 0.0, 10.38], [2.56, 7.38, 10.95], [1.68, 5.72, 11.85], [4.11, 4.54, 11.85], [4.43, 7.45, 11.85], [5.11, 5.9, 12.68], [5.11, 8.86, 13.23], [0.88, 4.61, 14.06], [3.56, 5.79, 14.06], [0.68, 7.31, 14.06], [2.56, 7.38, 14.96], [5.11, 5.9, 15.66], [1.68, 8.67, 16.56], [4.11, 7.49, 16.56], [1.88, 5.97, 16.56], [5.11, 8.86, 17.39], [2.56, 7.38, 17.94], [0.88, 7.56, 18.77], [3.56, 8.74, 18.77], [3.24, 5.83, 18.77], [0.06, 5.89, 19.7], [5.27, 0.0, 20.42], [4.44, 7.17, 21.24], [1.78, 6.08, 21.24], [4.66, 4.49, 21.26], [2.8, 7.37, 22.2], [0.28, 5.89, 22.62], [3.71, 6.02, 23.44], [1.2, 7.26, 23.46], [3.59, 8.84, 23.33], [2.84, 4.43, 24.31], [1.97, 1.92, 46.72], [4.53, 2.6, 46.72], [0.88, 7.55, 45.89], [3.43, 1.39, 45.89], [-0.25, 0.34, 45.26], [2.31, 8.6, 45.26], [3.44, 2.0, 44.17], [0.88, 2.52, 44.17], [2.39, 7.83, 43.52], [-0.17, 1.11, 43.52], [1.33, 0.32, 42.79], [3.89, 8.63, 42.78], [-0.12, 1.97, 41.82], [2.43, 2.55, 41.81], [3.94, 7.8, 41.09], [1.38, 1.15, 41.09], [2.87, 0.32, 40.37], [0.31, 8.62, 40.38], [1.41, 1.99, 39.41], [3.98, 2.54, 39.4], [0.35, 7.8, 38.69], [2.91, 1.15, 38.69], [4.4, 0.32, 37.97], [1.84, 8.62, 37.97], [2.94, 1.99, 37.0], [0.39, 2.54, 36.99], [1.88, 7.8, 36.28], [4.44, 1.15, 36.28], [0.82, 0.32, 35.56], [3.37, 8.62, 35.56], [4.47, 1.99, 34.59], [1.92, 2.54, 34.59], [3.41, 7.8, 33.87], [0.86, 1.15, 33.87], [2.35, 0.32, 33.15], [-0.21, 8.62, 33.16], [0.89, 1.99, 32.19], [3.45, 2.54, 32.18], [-0.17, 7.8, 31.47], [2.39, 1.15, 31.47], [3.9, 0.32, 30.74], [1.36, 8.6, 30.75], [2.43, 1.99, 29.79], [-0.13, 2.53, 29.81], [1.38, 7.76, 29.06], [3.94, 1.18, 29.1], [0.34, 0.3, 28.44], [2.88, 8.65, 28.34], [4.02, 2.03, 27.39], [1.47, 2.53, 27.4], [2.93, 7.93, 26.71], [0.44, 1.09, 26.79], [1.81, 0.29, 25.87], [4.42, 8.67, 25.96], [1.97, 6.35, 46.72], [4.53, 7.03, 46.72], [0.88, 3.12, 45.89], [3.43, 5.82, 45.89], [-0.25, 4.77, 45.26], [2.31, 4.17, 45.26], [3.44, 6.42, 44.17], [0.88, 6.95, 44.17], [2.39, 3.4, 43.52], [-0.17, 5.54, 43.52], [1.33, 4.75, 42.79], [3.89, 4.2, 42.78], [-0.12, 6.4, 41.82], [2.43, 6.98, 41.81], [3.94, 3.37, 41.09], [1.38, 5.58, 41.09], [2.87, 4.75, 40.37], [0.31, 4.19, 40.38], [1.41, 6.41, 39.41], [3.98, 6.97, 39.4], [0.35, 3.37, 38.69], [2.91, 5.58, 38.69], [4.4, 4.75, 37.97], [1.84, 4.19, 37.97], [2.94, 6.41, 37.0], [0.39, 6.97, 36.99], [1.88, 3.37, 36.28], [4.44, 5.58, 36.28], [0.82, 4.75, 35.56], [3.37, 4.19, 35.56], [4.47, 6.41, 34.59], [1.92, 6.97, 34.59], [3.41, 3.37, 33.87], [0.86, 5.58, 33.87], [2.35, 4.75, 33.15], [-0.21, 4.19, 33.16], [0.89, 6.41, 32.19], [3.45, 6.97, 32.18], [-0.17, 3.37, 31.47], [2.39, 5.58, 31.47], [3.91, 4.76, 30.74], [1.34, 4.19, 30.76], [2.44, 6.41, 29.78], [-0.12, 6.96, 29.78], [1.34, 3.38, 29.08], [3.96, 5.61, 29.06], [0.29, 4.69, 28.39], [2.86, 4.24, 28.39], [3.96, 6.42, 27.32], [1.43, 6.97, 27.32], [2.97, 3.45, 26.81], [0.34, 5.54, 26.58], [1.85, 4.63, 25.9], [4.23, 4.22, 25.71]], "largest_force_eV_per_A": 0.301}, "notes_on_the_results": {"warnings": ["The slab of MnTiO₃ carries a field, by which its levels are put 0.27 eV higher at the interface than in its middle. The values are less sure for that.", "The joined cell has next to no gap in r²SCAN, so the offsets depend on how the states there are filled.", "Relaxation hadn't settled in the joined cell (0.30 eV/Å)."]}, "run_times": ["structure search with the learned potential PET-MAD and D3 (188 atoms): 507 s on 16 vCPUs (AMD EPYC).", "r²SCAN+rVV10 potentials and edges of a bulk crystal in our DFT code, 2 runs (6 to 10 atoms): 7 to 14 s each on 16 vCPUs (AMD EPYC).", "HSE06 band edges of a bulk crystal in our DFT code, 2 runs (6 to 10 atoms): 12 to 20 s each on 16 vCPUs (AMD EPYC).", "r²SCAN+rVV10 relaxation of a slab in our DFT code, 5 runs (80 to 188 atoms): 223 to 3,891 s each on 16 vCPUs (AMD EPYC, Intel Xeon).", "r²SCAN+rVV10 single point of a slab in our DFT code (188 atoms): 307 s on 60 vCPUs (AMD EPYC).", "r²SCAN+rVV10 single point of a slab in our DFT code, 2 runs (80 to 108 atoms): 118 to 157 s each on 16 vCPUs (AMD EPYC, Intel Xeon)."]}